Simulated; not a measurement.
{"formula": "Cs4Ga2S5", "space_group": "P-1", "property": "effective masses", "method": {"name": "r²SCAN+rVV10 without spin–orbit coupling or phonons, as the bare bands' conductivity masses, averaged over each edge's carriers at 300 K", "program": "The DFT code and BoltzTraP2 26.3.1", "known_error": "We have no test on bands as narrow as its holes', whose masses depend strongly on the functional, and whose real carriers often hop as small polarons, while in our tests the electrons' masses of 12 semiconductors were 8% off HSE06's."}, "notes": ["A carrier's mass is the harmonic mean over directions.", "The distance to the next band is the least at one k-point, among the states within 0.1 eV of the edge.", "A density-of-states mass gives the effective density of states at 300 K, and can lie under the conductivity mass where a band isn't parabolic.", "The remaining notes are on the crystal's structure and ground state.", "The gap in r²SCAN+rVV10 is typically 20 to 30% too narrow, by our tests."], "structure": {"cell": {"a": 7.558, "b": 9.06, "c": 10.751, "alpha": 76.5, "beta": 86.84, "gamma": 80.36}, "sites": [["Cs", "2i", 0.0472, 0.1104, 0.2481], ["Cs", "2i", 0.213, 0.576, 0.3704], ["Cs", "2i", 0.4211, 0.8221, 0.592], ["Cs", "2i", 0.4116, 0.7914, 0.995], ["Ga", "2i", 0.0945, 0.4126, 0.9019], ["Ga", "2i", 0.2732, 0.2204, 0.7099], ["S", "2i", 0.0968, 0.1637, 0.8982], ["S", "2i", 0.1458, 0.1921, 0.5361], ["S", "2i", 0.1948, 0.4561, 0.0862], ["S", "2i", 0.2617, 0.4827, 0.7218], ["S", "2i", 0.4488, 0.9096, 0.2638]], "relaxed_in": "r²SCAN+rVV10", "starting_structure": "a guess, made by putting other elements into another crystal's structure, and relaxing or resizing it with learned potentials"}, "values": {"electron_mass_mₑ": 1.1, "electron_masses_by_direction_mₑ": {"at 19° from [10−1]": 0.74, "at 29° from [1−11]": 1.2, "at 23° from b": 1.7}, "electron_density_of_states_mass_mₑ": 1.8, "effective_density_of_conduction_states_at_300_K_per_cm3": 6.1e+19, "conduction_bottom_at": "Γ", "distance_to_the_next_conduction_band_eV": 0.04, "hole_mass_mₑ": 12, "hole_masses_by_direction_mₑ": {"at 10° from [1−10]": 6.5, "at 7° from c": 15, "at 23° from [110]": 33}, "hole_density_of_states_mass_mₑ": 8.5, "effective_density_of_valence_states_at_300_K_per_cm3": 6.2e+20, "valence_top_at": "Γ", "distance_to_the_next_valence_band_eV": 0.0}, "ground_state": {"method": "r²SCAN+rVV10", "program": "dft", "energy_above_hull_meV_per_atom": 0, "magnetic_order": "none"}, "run_times": {"this_property": ["r²SCAN+rVV10 single point with band energies, 6 runs (22 atoms, 18 k-points): from 20 s (bands at 46 k-points) to 65 s (bands at 320 k-points) on 16 vCPUs, summing to 3.8 min.", "BoltzTraP2, band interpolation and Boltzmann transport (22 atoms, 11 bands, 696 irreducible k-points): 24 s on 4 vCPUs (AMD EPYC).", "Together these used 62 vCPU-minutes."]}}